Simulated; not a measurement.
{"series": "Adsorption of ammonia and the primary amines, RNH2, on β-Si₃N₄(0001) with 6.0 NH₂ and 6.0 NH per nm²", "what_changes": "the group R", "about": "These values are gathered from the members' own records, and the series may have further members that aren't given here. A pair of members is compared in the methods that have both. The methods disagree on it if two put it in opposite orders, each by more than any stated margin, and it's otherwise too close to tell if one is within that margin. Signs are counted likewise. A percentage is null where the mean size is within the margin. Agreement between methods doesn't show that they're right.", "quantities": [{"quantity": "adsorption energy, in eV", "methods_and_checks": ["Plane-wave PAW DFT, with one adsorbate in a periodic slab's cell. A learned potential proposed the poses, r²SCAN+rVV10 relaxed the best, and the other functionals took its lowest structure, which they relaxed again on metals and left as it was elsewhere, so another form may be lower in them. Each value is for the lowest structure found in which the adsorbate stays whole, counted from the clean slab and the free adsorbate, and is negative for binding. A member that reacted in every start, or in effect in its lowest structure, is missing. Reactions weren't searched for and no barrier was calculated, so a member with no remark on a lower product may be only metastable too. Members can also differ in their cell, as each one's coverage shows, and unlike surfaces in their slab's thickness and in how fully they're ended."], "members": [{"member": "NH3", "note": "0.7 per nm²; hydrogen-bonded; its class is unchecked against measurements", "r²SCAN+rVV10": -0.3, "rev-vdW-DF2": -0.24, "RPBE-D3": -0.31, "HSE06-D3": -0.29, "ωB97M-V": -0.27}, {"member": "MeNH2", "note": "0.7 per nm²; hydrogen-bonded; its class is unchecked against measurements", "r²SCAN+rVV10": -0.35, "rev-vdW-DF2": -0.29, "RPBE-D3": -0.36, "HSE06-D3": -0.34, "ωB97M-V": -0.34}, {"member": "EtNH2", "note": "0.7 per nm²; no bond to the surface; its class is unchecked against measurements", "r²SCAN+rVV10": -0.4, "rev-vdW-DF2": -0.34, "RPBE-D3": -0.41, "HSE06-D3": -0.4, "ωB97M-V": -0.4}, {"member": "BuNH2", "note": "0.7 per nm²; no bond to the surface; its class is unchecked against measurements", "r²SCAN+rVV10": -0.52, "rev-vdW-DF2": -0.44, "RPBE-D3": -0.53, "HSE06-D3": -0.52, "ωB97M-V": -0.54}, {"member": "tBuNH2", "note": "0.7 per nm²; hydrogen-bonded; its class is unchecked against measurements", "r²SCAN+rVV10": -0.51, "rev-vdW-DF2": -0.43, "RPBE-D3": -0.53, "HSE06-D3": -0.53, "ωB97M-V": -0.51}, {"member": "aniline", "note": "0.7 per nm²; hydrogen-bonded; its class is unchecked against measurements", "r²SCAN+rVV10": -0.67, "rev-vdW-DF2": -0.58, "RPBE-D3": -0.69, "HSE06-D3": -0.71, "ωB97M-V": -0.67}], "agreement": {"margin": 0.05, "all methods": {"on_each_member's_sign": {"agree": 6, "disagree": 0}, "on_each_pair's_order": {"agree": 12, "disagree": 0, "too_close_to_tell": 3}}, "rev-vdW-DF2 against r²SCAN+rVV10": {"on_each_member's_sign": {"agree": 6, "disagree": 0}, "on_each_pair's_order": {"agree": 12, "disagree": 0, "too_close_to_tell": 3}, "mean_difference": 0.0717, "mean_absolute_difference_as_percent_of_the_mean_size": 15.6, "mean_absolute_difference_in_changes_between_members_as_percent_of_their_mean_size": 9.3}, "RPBE-D3 against r²SCAN+rVV10": {"on_each_member's_sign": {"agree": 6, "disagree": 0}, "on_each_pair's_order": {"agree": 12, "disagree": 0, "too_close_to_tell": 3}, "mean_difference": -0.0133, "mean_absolute_difference_as_percent_of_the_mean_size": 2.9, "mean_absolute_difference_in_changes_between_members_as_percent_of_their_mean_size": 3.2}, "HSE06-D3 against r²SCAN+rVV10": {"on_each_member's_sign": {"agree": 6, "disagree": 0}, "on_each_pair's_order": {"agree": 12, "disagree": 0, "too_close_to_tell": 3}, "mean_difference": -0.00667, "mean_absolute_difference_as_percent_of_the_mean_size": 2.9, "mean_absolute_difference_in_changes_between_members_as_percent_of_their_mean_size": 13.8}, "ωB97M-V against r²SCAN+rVV10": {"on_each_member's_sign": {"agree": 6, "disagree": 0}, "on_each_pair's_order": {"agree": 12, "disagree": 0, "too_close_to_tell": 3}, "mean_difference": 0.00333, "mean_absolute_difference_as_percent_of_the_mean_size": 2.2, "mean_absolute_difference_in_changes_between_members_as_percent_of_their_mean_size": 11.3}}}]}